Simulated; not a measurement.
{"series": "Local modes of C_Si–Li_i in α-quartz SiO₂, by charge", "what_changes": "the charge", "about": "These values are gathered from the members' own records, and the series may have further members that aren't given here. A pair of members is compared in the methods that have both. The methods disagree on it if two put it in opposite orders, each by more than any stated margin, and it's otherwise too close to tell if one is within that margin. Signs are counted likewise. A percentage is null where the mean size is within the margin. Agreement between methods doesn't show that they're right.", "quantities": [{"quantity": "the harmonic wavenumber of the highest local vibrational mode of the defect's light atoms and their neighbours, in cm⁻¹", "methods_and_checks": ["Plane-wave PAW DFT in VASP, by finite displacements, in cells of 64 to 224 sites. Each method relaxes the defect itself, on one fixed lattice. A mode counts as local only outside the host's phonon bands, so a defect with none may still vibrate faster than one whose mode lies in a gap between them. Another method's value is for the mode that is highest in r²SCAN, though it may not be that method's own highest. It's r²SCAN's value times their ratio, which may be from a smaller cell or fewer k-points. A small v is a vacancy. For modes of heavier atoms, r²SCAN passed a check against 45 measured lines in semiconductors, with none in an oxide. It found no mode for one. Its harmonic values of the rest were 2.0% off on average and 9% at worst, and its changes between defects in one host were 8% off, with the right sign in 269 of the 270 that were over 3%. HSE06 was about 2% off, and PBEsol and RPBE 3 to 4% too low."], "members": [{"member": "-1", "note": "In r²SCAN it lies 6% above the host's phonon bands. The light atom with the largest share is C (33%), which is nearest to O at 1.33 Å and O at 1.35 Å.", "r²SCAN": 1304.0, "HSE06": 1346.0, "PBEsol": 1269.0, "RPBE": 1252.0}, {"member": "0", "note": "In r²SCAN it lies 9% above the host's phonon bands. The light atom with the largest share is C (38%), which is nearest to O at 1.33 Å and O at 1.36 Å.", "r²SCAN": 1341.0, "HSE06": 1382.0, "PBEsol": 1336.0, "RPBE": 1302.0}, {"member": "+1", "note": "In r²SCAN it lies in the gap between the host's phonon bands, from 861 to 1062 cm⁻¹. The light atom with the largest share is C (51%), which is nearest to O at 1.37 Å and O at 1.37 Å.", "r²SCAN": 984.0, "HSE06": 1033.0, "PBEsol": 974.0, "RPBE": 935.0}], "agreement": {"margin": 10.0, "all methods": {"on_each_member's_sign": {"agree": 3, "disagree": 0}, "on_each_pair's_order": {"agree": 3, "disagree": 0}}, "HSE06 against r²SCAN": {"on_each_member's_sign": {"agree": 3, "disagree": 0}, "on_each_pair's_order": {"agree": 3, "disagree": 0}, "mean_difference": 44.0, "mean_absolute_difference_as_percent_of_the_mean_size": 3.6, "mean_absolute_difference_in_changes_between_members_as_percent_of_their_mean_size": 2.2}, "PBEsol against r²SCAN": {"on_each_member's_sign": {"agree": 3, "disagree": 0}, "on_each_pair's_order": {"agree": 3, "disagree": 0}, "mean_difference": -16.7, "mean_absolute_difference_as_percent_of_the_mean_size": 1.4, "mean_absolute_difference_in_changes_between_members_as_percent_of_their_mean_size": 8.4}, "RPBE against r²SCAN": {"on_each_member's_sign": {"agree": 3, "disagree": 0}, "on_each_pair's_order": {"agree": 3, "disagree": 0}, "mean_difference": -46.7, "mean_absolute_difference_as_percent_of_the_mean_size": 3.9, "mean_absolute_difference_in_changes_between_members_as_percent_of_their_mean_size": 3.6}}}]}